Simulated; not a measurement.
{"formula": "YPtSi2", "space_group": "Immm", "property": "electric field gradients and quadrupole couplings", "method": {"name": "r²SCAN", "program": "dft", "known_error": "These runs use's own PAW data, which differ from the ground state's."}, "notes": ["The gradients are for atoms at rest. Vzz is the tensor's principal value of largest size. A site's number counts its element's sites in the structure's order.", "Spin–orbit coupling is left out, which can move the gradients at and beside Pt. In our tests it moved some heavy elements' by next to nothing, and Bi's in Bi₂Se₃ by over half.", "We haven't compared a gradient at Pt with measurement, so the known error doesn't cover it."], "caution": "Some of these results are doubtful; see the notes after them.", "structure": {"cell": {"a": 4.235, "b": 8.465, "c": 16.048}, "sites": [["Y", "4g", 0, 0.2413, 0], ["Y", "4i", 0, 0, 0.2007], ["Pt", "8l", 0, 0.2456, 0.3514], ["Si", "4i", 0, 0, 0.4283], ["Si", "4j", 0.5, 0, 0.0724], ["Si", "8l", 0, 0.3507, 0.2016]], "relaxed_in": "r²SCAN", "starting_structure": "a guess, made by putting other elements into another crystal's structure, and relaxing or resizing it with learned potentials"}, "values": {"sites": {"Y1": {"Vzz_1e21_V_per_m2": 4.03, "asymmetry": 0.24}, "Y2": {"Vzz_1e21_V_per_m2": -2.8, "asymmetry": 0.12}, "Pt": {"Vzz_1e21_V_per_m2": -6.04, "asymmetry": 0.67, "Vzz_axis": "towards a neighbouring Si"}, "Si1": {"Vzz_1e21_V_per_m2": 4.06, "asymmetry": 0.98}, "Si2": {"Vzz_1e21_V_per_m2": 0.38, "asymmetry": 0.97}, "Si3": {"Vzz_1e21_V_per_m2": 3.63, "asymmetry": 0.0}}}, "ground_state": {"method": "r²SCAN", "program": "dft", "energy_above_hull_meV_per_atom": 2, "magnetic_order": "none"}, "notes_on_the_results": {"notes": ["By Löwdin's projections in the DFT code, Pt's d orbitals hold 8.90 electrons, and dxy + dx²−y² − (dxz + dyz)/2 − dz² is −0.04, with z along the axis of Vzz. These counts move charge from anions to cations, so they compare only between sites with like neighbours, and to about 0.03 electron. A positive imbalance makes Vzz more positive, but uneven p orbitals, which aren't counted, often outweigh it.", "The gradient at Pt is what is left of large parts that cancel.", "At Y1, Y2, Si1, Si2 and Si3, a coarser mesh of k-points may change the gradient by up to a quarter, or by 0.04 × 10²¹ V/m² where it is small.", "Where the asymmetry is near 1, Vzz's sign and axis say little."]}, "run_times": {"this_property": ["r²SCAN single point with electric field gradients (16 atoms, 640 k-points): 1.7 min on 4 vCPUs (Intel Xeon).", "r²SCAN single point with electric field gradients on a coarser k-mesh as a check (16 atoms, 288 k-points): 85 s on 4 vCPUs (Intel Xeon).", "r²SCAN single point (16 atoms, 288 k-points): 13 s on 16 vCPUs (AMD EPYC).", "Together these used 16 vCPU-minutes."]}}